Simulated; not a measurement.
{"formula": "K2Sr3Si3O10", "space_group": "C2/c", "property": "effective masses", "method": {"name": "r²SCAN without spin–orbit coupling or phonons, as the bare bands' conductivity masses, averaged over each edge's carriers at 300 K", "program": "The DFT code and BoltzTraP2 26.3.1", "known_error": "We have no test on bands as narrow as its holes', whose masses depend strongly on the functional, and whose real carriers often hop as small polarons, while in our tests the electrons' masses of 12 semiconductors were 8% off HSE06's."}, "notes": ["A carrier's mass is the harmonic mean over directions.", "The distance to the next band is the least at one k-point, among the states within 0.1 eV of the edge.", "The remaining notes are on the crystal's structure and ground state.", "The gap in r²SCAN is typically 20 to 30% too narrow, by our tests."], "structure": {"cell": {"a": 10.676, "b": 10.92, "c": 10.098, "beta": 117.83}, "sites": [["K", "8f", 0.1553, 0.1278, 0.0209], ["Sr", "4e", 0, 0.1218, 0.25], ["Sr", "8f", 0.1096, 0.3825, 0.4837], ["Si", "4e", 0, 0.6695, 0.25], ["Si", "8f", 0.2146, 0.1361, 0.7102], ["O", "8f", 0.0586, 0.4049, 0.9035], ["O", "8f", 0.1268, 0.3109, 0.2324], ["O", "8f", 0.1285, 0.2391, 0.761], ["O", "8f", 0.1379, 0.1367, 0.5264], ["O", "8f", 0.2007, 0.0055, 0.7772]], "relaxed_in": "r²SCAN", "starting_structure": "a guess, made by putting other elements into another crystal's structure, and relaxing or resizing it with learned potentials"}, "values": {"electron_mass_mₑ": 0.45, "electron_masses_by_direction_mₑ": {"at 2° from a": 0.44, "along b": 0.45, "at 2° from the normal to the ab plane": 0.47}, "electron_density_of_states_mass_mₑ": 0.45, "effective_density_of_conduction_states_at_300_K_per_cm3": 7.5e+18, "conduction_bottom_at": "Γ", "distance_to_the_next_conduction_band_eV": 1.25, "hole_mass_mₑ": 4.5, "hole_masses_by_direction_mₑ": {"at 6° from [101]": 3.3, "along b": 4.6, "at 2° from [10−1]": 7.2}, "hole_density_of_states_mass_mₑ": 4.8, "effective_density_of_valence_states_at_300_K_per_cm3": 2.6e+20, "valence_top_at": "Γ", "distance_to_the_next_valence_band_eV": 0.02}, "ground_state": {"method": "r²SCAN", "program": "dft", "energy_above_hull_meV_per_atom": 0, "magnetic_order": "none"}, "run_times": {"this_property": ["r²SCAN single point with band energies, 5 runs (36 atoms, 3×3×3 k-mesh): from 22 s (bands at 42 k-points) to 86 s (bands at 320 k-points) on 16 vCPUs, summing to 3.6 min.", "BoltzTraP2, band interpolation and Boltzmann transport (36 atoms, 11 bands, 333 irreducible k-points): 6 s on 4 vCPUs (AMD EPYC).", "Together these used 59 vCPU-minutes."]}}